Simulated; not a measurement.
{"formula": "TlLaO", "space_group": "P4/nmm", "property": "plasma frequency and Fermi velocity", "method": {"name": "r²SCAN", "program": "The DFT code and BoltzTraP2 26.3.1", "known_error": "In our tests on 28 metals, its plasma frequencies missed the measured ones by 13% in the median and were mostly too high, most of all in the magnets Fe and FeSn, at 1.7 and 2.6 times the measured."}, "notes": ["BoltzTraP2 interpolated the bands from 910 irreducible k-points. The sums over the Fermi surface are at 300 K, without spin–orbit coupling. The plasma frequency is Drude's, unscreened. All electrons are taken to have one mean free path λ, which isn't calculated. Correlations that make electrons heavier are left out."], "values": {"plasma_frequency_eV": 3.46, "rms_fermi_velocity_1e5_m_per_s": 4.91, "resistivity_times_mean_free_path_1e-16_ohm_m2": 23.4, "lowest_plasma_frequency_eV": 1.48, "highest_plasma_frequency_eV": 4.11, "resistivity_times_mean_free_path_along_best_axis_1e-16_ohm_m2": 17.3, "resistivity_times_mean_free_path_along_worst_axis_1e-16_ohm_m2": 78.5}, "structure": {"origin_choice": 2, "cell": {"a": 4.082, "c": 8.629}, "sites": [["Tl", "2c", 0.25, 0.25, 0.4074], ["La", "2c", 0.25, 0.25, 0.8598], ["O", "2a", 0.75, 0.25, 0]], "relaxed_in": "r²SCAN", "starting_structure": "a guess, made by putting other elements into another crystal's structure, and relaxing or resizing it with learned potentials"}, "ground_state": {"method": "r²SCAN", "program": "dft", "energy_above_hull_meV_per_atom": 0, "magnetic_order": "none"}, "notes_on_the_results": {"notes": ["The plasma frequency is 4.11 eV in the ab plane and 1.48 along c, with a root mean square of 3.46. On their own k-mesh, these sums have 0.46 states per eV and atom at the Fermi level.", "The resistivity times λ is 17.3 × 10⁻¹⁶ Ω m² in the ab plane and 78.5 along c, with a harmonic mean of 23.4."]}, "run_times": {"this_property": ["r²SCAN single point with band energies, 2 runs (6 atoms, 294 k-points): 15 s (bands at 65 k-points) and 20 s (bands at 147 k-points) on 4 vCPUs (Intel Xeon).", "r²SCAN single point with band energies, 5 runs (6 atoms, 294 k-points): from 11 s (bands at 320 k-points) to 23 s (bands at 910 k-points) on 16 vCPUs (Intel Xeon), summing to 71 s.", "BoltzTraP2, band interpolation and Boltzmann transport, 4 runs (6 atoms, 4 bands): from 7 s (65 irreducible k-points) to 15 s (910 irreducible k-points) on 4 vCPUs (Intel Xeon), summing to 39 s.", "Together these used 24 vCPU-minutes."]}}